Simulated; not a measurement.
{"formula": "Ba7Hf(BO3)6", "space_group": "R-3", "property": "orbital make-up of the electronic states", "method": {"name": "r²SCAN, with Löwdin's projections of the states", "program": "our DFT code", "known_error": "In our tests on 61 crystals, our DFT code and VASP agreed within 0.05 eV on a centre and 1 point on a share nine times in ten, but another choice of orbitals often changes a share by 10 to 60% of itself, and typically moves a centre by 0.1 eV, or by 0.3 for an early metal's d and 0.7 for a metal's p."}, "notes": ["Our DFT code projects the states on free atoms' orbitals, made orthogonal by Löwdin's method, and our own script averages over energy, so counts and shares are approximate.", "A shell's centre is the mean energy of the middle 80% of its filled states, over all its element's atoms, and its marks are the means around their 10% and 90% points. Its count includes its share of the bonds, so a formally empty shell has one too.", "What a shell has below the lowest energy that is counted, as in the 2s bands of N, O and F, is left out, so its count can be short.", "Energies are from the valence-band top, and states are counted down to −12 eV, or −17 for Ba 5p. A shell may have gaps between its marks, so its centre is a mean and needn't be a level. Weight in a distant band can pull a mark far out, and the centre too.", "The shares of the highest filled and the lowest empty state are means over any states that are degenerate with them. Those within 0.3 eV can differ, since a flatter band nearby can outweigh that state.", "The rest of the states lies in shells that aren't named, such as most elements' outer s, or in no orbital, as between the atoms. At the lowest empty state it is so large that the named shells are a poor description. Most metals' empty p shells aren't projected on, so their neighbours' counts and shares take in part of that weight.", "The empty d shell of Ba is projected on for the shares, and not for the counts.", "The d shell of Ba is wide enough to take in part of the neighbours' states, so its weight in the filled states can be too high.", "These states are calculated without spin–orbit coupling, which would split Ba 5p and Hf 5d.", "The remaining notes are on the crystal's structure and ground state.", "The gap in r²SCAN is typically 20 to 30% too narrow, by our tests."], "values": {"filled_shells": {"Ba 5p": {"electrons_per_atom": 5.9, "centre_eV": -10.51, "lower_mark_eV": -10.8, "upper_mark_eV": -9.2}, "Hf 5d": {"electrons_per_atom": 1.8, "centre_eV": -4.07, "lower_mark_eV": -6.6, "upper_mark_eV": -1.7}, "B 2p": {"electrons_per_atom": 1.1, "centre_eV": -3.91, "lower_mark_eV": -6.0, "upper_mark_eV": -2.8}, "O 2p": {"electrons_per_atom": 5.1, "centre_eV": -2.35, "lower_mark_eV": -5.2, "upper_mark_eV": -0.4}}, "shares_within_0.3_eV_of_the_valence_band_top_percent": {"O 2p": 93, "Ba 5d": 3, "the rest": 3}, "shares_within_0.3_eV_of_the_conduction_band_bottom_percent": {"Hf 5d": 41, "Ba 5d": 18, "O 2p": 8, "B 2p": 6, "the rest": 27}, "shares_of_the_highest_filled_state_percent": {"O 2p": 95, "Ba 5d": 2, "the rest": 3}, "shares_of_the_lowest_empty_state_percent": {"Hf 5d": 25, "Ba 5d": 9, "O 2p": 3, "B 2p": 3, "the rest": 61}}, "structure": {"cell": {"a": 13.14, "c": 9.674}, "sites": [["Ba", "3a", 0, 0, 0], ["Ba", "18f", 0.0392, 0.4669, 0.3082], ["Hf", "3b", 0, 0, 0.5], ["B", "18f", 0.0582, 0.1944, 0.2487], ["O", "18f", 0.0038, 0.2541, 0.2043], ["O", "18f", 0.0373, 0.1483, 0.3847], ["O", "18f", 0.0435, 0.8654, 0.1685]], "relaxed_in": "r²SCAN", "starting_structure": "a guess, made by putting other elements into another crystal's structure, and relaxing or resizing it with learned potentials"}, "ground_state": {"method": "r²SCAN", "program": "our DFT code", "energy_above_hull_meV_per_atom": 0, "magnetic_order": "none"}, "notes_on_the_results": {"notes": ["The highest energy at which Ba 5p holds most of the states is −10.03 eV, and the next band begins 3.35 eV above that."]}, "run_times": {"this_property": ["Our DFT code, r²SCAN single point with density of states, 2 runs (32 atoms, 4×4×4 k-mesh, 8×8×8 k-mesh for the density of states): 47 to 69 s each on 16 vCPUs (AMD EPYC).", "Of these, the runs added for the analysis of the shells (methods run: r²SCAN) used 18 vCPU-minutes.", "Of these, the runs added for the analysis of the band edges (methods run: r²SCAN) used 13 vCPU-minutes.", "A calculation may also rest on runs that weren't added for it."]}}